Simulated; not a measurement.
{"material": "P2₁3 RuSi(110) on P3₂21 SiO₂(01-11)", "family": "junctions of semiconductors and insulators", "design": {"substrate": "SiO2", "film": "RuSi", "fit": 1}, "method": "One abrupt interface between two stoichiometric slabs in vacuum, at 0 K, with the film strained to the substrate. Indices are on the axes of each space group's standard setting. Each crystal was relaxed beforehand in r²SCAN+rVV10 in VASP. The learned potential PET-MAD ranked its faces and endings, and with D3 chose the arrangement, and but for magnetic metals and some other magnets set the film's thinning and inner displacements and each slab's far face, which DFT holds as they are. r²SCAN+rVV10 in our DFT code (PAW, 480 eV, dipole correction) relaxed up to 6 Å on each side of the interface, and the same atoms of each slab alone, for up to three pairs of endings. The values are those of the pair with the highest work of separation less the cost of its two cuts, which is the potential's less what the bare slabs gain in DFT. Band edges are those of the unstrained bulk crystals in HSE06, plus any spin–orbit shift from r²SCAN in VASP, lined up by the atoms' potentials in each slab's middle, and followed to the interface along any field there.", "check_against_measurements": {"summary": "The valence offsets were compared with published measurements on 103 pairs, whatever face was measured, and the conduction offsets on 40, many of them derived from measured gaps. They were 0.91 and 0.93 eV off (root mean square). Half of the valence offsets were within 0.38 eV, but 19 missed by over 1 eV, and the worst by 3.9 eV. Sorted afterwards, those with a face that is said to be made neutral by a partly filled plane, or with a warning of a field, did no better than predicting no change, and those with a gap of over 6 eV were about 1.2 eV off. The work and the dipole are unchecked. About a fifth of the library was added after this comparison: most of its magnets, ordered alloys and semimetals, every crystal of over 24 atoms, and those with Pr, Nd or a noble gas.", "properties": {"valence offset": {"bar": "missed, with a mean error in a change of 0.92 eV, against a bar of 0.35 and 1.76 for predicting no change", "least_change_taken_as_resolved": "0.95 eV"}, "conduction offset": {"bar": "missed, with a mean error in a change of 0.70 eV, against a bar of 0.35 and 1.42 for predicting no change", "least_change_taken_as_resolved": "0.95 eV"}}}, "warnings": ["Nothing tests how far the two crystals would react in time, or whether this interface could be grown. Other faces, endings or oxygen contents can give very different values."], "caution": "Some of these results are doubtful; see the notes after them.", "substrate": {"formula": "SiO2", "space_group": "P3_221", "lattice_lengths_A": [4.874, 4.874, 5.383], "face": "(01-11)", "cells_in_the_ending": 1, "outer_planes_before_relaxing": "O, SiO at 0.9 Å, SiO₂ at 1.3 Å, SiO at 1.7 Å", "on_the_relaxed_bare_face": "each element's outermost atom lies at a depth of 0.0 Å for O and 0.9 Å for Si", "hse06_gap_eV": 7.86, "r2scan_rvv10_gap_without_spin_orbit_coupling_eV": 6.59, "spin_orbit_coupling_included": false, "bare_ionisation_energy_eV": 9.2, "bare_electron_affinity_eV": 1.34}, "film": {"formula": "RuSi", "space_group": "P2_13", "lattice_lengths_A": [4.701, 4.701, 4.701], "face": "(110)", "cells_in_the_ending": 1, "outer_planes_before_relaxing": "Si, RuSi at 0.6 Å, Ru₂ at 1.4 Å, RuSi at 2.2 Å", "on_the_relaxed_bare_face": "each element's outermost atom lies at a depth of 0.0 Å for Si and 0.6 Å for Ru", "note": "The lattice lengths are the unstrained crystal's, and the bare levels the strained film's.", "hse06_gap_eV": 0.7, "r2scan_rvv10_gap_without_spin_orbit_coupling_eV": 0.3, "spin_orbit_coupling_included": true, "bare_ionisation_energy_eV": 5.36, "bare_electron_affinity_eV": 4.67}, "fit": "2 cells of RuSi(110) on 2 of SiO₂(01-11), with [001] along [2-1-10], in 66.7 Å² and 220 atoms; the film is strained by +3.7% and +2.9% in the plane and −2.5% along its normal", "values": {"valence_offset_eV": 4.06, "conduction_offset_eV": -3.11, "work_of_separation_J_per_m2": 1.39, "shortest_distance_across_A": 1.67, "interface_dipole_eV": 0.22, "alignment": "straddling (type I), with the lower conduction edge in RuSi and the higher valence edge in RuSi"}, "standard_errors": {"valence_offset_eV": 0.14, "conduction_offset_eV": 0.14, "interface_dipole_eV": 0.14}, "definitions": {"valence_offset_eV": "The film's valence edge less the substrate's.", "conduction_offset_eV": "The film's conduction edge less the substrate's.", "work_of_separation_J_per_m2": "The energy to part the interface into two relaxed slabs, with the film still strained.", "shortest_distance_across_A": "The shortest distance between an atom of the substrate and one of the film.", "interface_dipole_eV": "How far joining raises the film's levels against the substrate's, from where a common vacuum level puts them.", "standard_errors": "Rough allowances for tied endings, a field in a slab, charge in r²SCAN's bands or a semimetal's gap on the k-mesh. They aren't statistical, and leave out the method's own error."}, "search": ["the learned potential PET-MAD, with D3's dispersion, relaxed 32 placings, and has a work of separation of 2.02 J/m² for this one", "SiO₂ ends, before relaxing and in one cell of its face, in O, SiO at 0.9 Å, SiO₂ at 1.3 Å, SiO at 1.7 Å", "RuSi ends, before relaxing and in one cell of its face, in Si, RuSi at 0.6 Å, Ru₂ at 1.4 Å, RuSi at 2.2 Å", "RuSi is chiral, and the search may have laid it in either hand"], "other_endings": [], "bonding": "shortest distance across 1.67 Å (Si–O, the film's atom first); contacts within 1.17 times their covalent radii and 0.7 Å of both atoms' shortest: Si–O 3.0 per nm² at 1.67–1.69 Å, Ru–O 1.5 per nm² at 2.39 Å, Ru–Si 3.0 per nm² at 2.42–2.56 Å", "structure": {"cell_A": [[4.874, 0.0, 0.0], [0.0, 13.681, 0.0], [0.0, 0.0, 56.0]], "symbols": "O Si O O Si O O Si O O Si O O Si O O Si O O Si O O Si O O Si O O Si O O Si O O Si O O Si O O Si O O Si O O Si O O Si O O Si O O Si O O Si O O Si O O Si O O Si O O Si O O Si O O Si O O Si O O Si O O Si O O Si O O Si O O Si O O Si O O Si O O Si O O Si O Si Ru Si Ru Ru Ru Si Si Si Ru Si Ru Ru Ru Si Si Si Ru Si Ru Ru Ru Si Si Si Ru Si Ru Ru Ru Si Si Si Ru Si Ru Ru Ru Si Si Si Ru Si Ru Ru Ru Si Si Si Ru Si Ru Ru Ru Si Si Si Ru Si Ru Ru Ru Si Si Si Ru Si Ru Ru Ru Si Si Si Ru Si Ru Ru Ru Si Si Si Ru Si Ru Ru Ru Si Si Si Ru Si Ru Ru Ru Si Si Si Ru Si Ru Ru Ru Si Si Si Ru Si Ru Ru Ru Si Si", "substrate_atoms": 108, "positions_from_the_learned_potential_A": [[3.54, 5.48, 7.0], [3.81, 0.56, 8.97], [1.81, 3.47, 7.79], [4.76, 1.62, 8.26], [2.73, 4.82, 8.11], [2.3, 0.99, 8.81], [1.65, 5.86, 8.9], [1.31, 2.27, 8.68], [3.58, 4.31, 9.47], [1.1, 2.71, 10.24], [3.59, 4.7, 11.0], [4.15, 0.84, 10.91], [4.59, 5.97, 11.28], [0.17, 2.24, 11.43], [2.18, 5.14, 11.63], [4.02, 3.39, 11.86], [1.16, 6.33, 11.85], [1.11, 1.92, 12.69], [1.11, 6.65, 13.43], [1.13, 2.18, 14.28], [4.11, 5.11, 14.43], [2.09, 3.44, 14.6], [0.17, 6.4, 14.72], [4.53, 2.52, 14.83], [1.67, 0.85, 15.01], [3.57, 3.78, 15.16], [1.11, 6.16, 16.01], [3.54, 4.04, 16.75], [1.13, 6.42, 17.61], [1.67, 2.51, 17.75], [4.53, 0.84, 17.93], [2.61, 3.8, 18.04], [4.53, 6.76, 18.16], [1.67, 5.08, 18.33], [1.13, 1.18, 18.48], [3.54, 3.55, 19.33], [1.11, 1.44, 20.07], [3.56, 3.82, 20.93], [1.63, 6.75, 21.01], [4.51, 5.08, 21.26], [0.21, 1.22, 21.39], [2.08, 4.17, 21.48], [4.11, 2.49, 21.65], [1.12, 5.43, 21.77], [1.19, 1.05, 22.66], [1.09, 5.74, 23.37], [1.25, 1.19, 24.27], [4.12, 4.05, 24.23], [2.24, 2.37, 24.77], [0.1, 5.38, 24.59], [4.65, 1.51, 24.85], [4.0, 6.63, 24.95], [3.74, 2.81, 25.25], [0.99, 4.96, 25.91], [1.11, 12.32, 7.0], [1.37, 7.4, 8.97], [4.25, 10.31, 7.79], [2.32, 8.46, 8.26], [0.29, 11.66, 8.11], [4.74, 7.83, 8.81], [4.08, 12.7, 8.9], [3.75, 9.11, 8.68], [1.14, 11.15, 9.47], [3.54, 9.55, 10.24], [1.16, 11.54, 11.0], [1.71, 7.68, 10.91], [2.15, 12.81, 11.28], [2.61, 9.08, 11.43], [4.62, 11.98, 11.63], [1.58, 10.23, 11.86], [3.6, 13.17, 11.85], [3.54, 8.76, 12.69], [3.54, 13.49, 13.43], [3.57, 9.02, 14.28], [1.67, 11.96, 14.43], [4.53, 10.28, 14.6], [2.61, 13.24, 14.72], [2.09, 9.36, 14.83], [4.11, 7.69, 15.01], [1.13, 10.62, 15.16], [3.54, 13.0, 16.01], [1.11, 10.88, 16.75], [3.57, 13.26, 17.61], [4.11, 9.35, 17.75], [2.09, 7.68, 17.93], [0.17, 10.64, 18.04], [2.09, 13.6, 18.16], [4.11, 11.92, 18.33], [3.57, 8.02, 18.48], [1.11, 10.39, 19.33], [3.54, 8.28, 20.07], [1.13, 10.67, 20.91], [4.15, 13.6, 21.13], [2.07, 11.95, 21.24], [2.56, 8.04, 21.34], [4.5, 10.98, 21.39], [1.66, 9.34, 21.62], [3.58, 12.24, 21.74], [3.32, 7.75, 22.73], [3.59, 12.38, 23.36], [3.43, 8.02, 24.32], [1.5, 10.88, 24.22], [4.5, 9.19, 24.51], [2.53, 12.09, 24.51], [2.07, 8.48, 25.12], [1.73, 13.44, 24.88], [0.95, 9.72, 25.29], [3.29, 11.63, 25.89], [4.71, 3.0, 49.0], [2.22, 3.67, 48.47], [0.85, 5.72, 48.27], [3.29, 13.12, 47.75], [0.79, 1.23, 47.64], [4.62, 3.91, 46.88], [3.15, 1.79, 47.15], [2.38, 4.6, 46.32], [4.78, 13.27, 45.9], [2.18, 0.42, 45.3], [0.72, 2.33, 45.32], [3.37, 3.0, 44.51], [0.93, 4.69, 44.46], [4.6, 0.44, 43.72], [3.18, 5.32, 43.69], [2.4, 1.31, 43.11], [4.83, 2.97, 42.66], [2.17, 3.84, 42.05], [0.74, 5.8, 42.07], [3.37, 6.44, 41.29], [0.94, 1.26, 41.24], [4.6, 3.86, 40.47], [3.18, 1.9, 40.45], [2.4, 4.73, 39.87], [4.83, 6.39, 39.42], [2.17, 0.42, 38.81], [0.74, 2.38, 38.83], [3.37, 3.02, 38.04], [0.94, 4.68, 38.0], [4.6, 0.44, 37.23], [3.18, 5.32, 37.21], [2.4, 1.31, 36.63], [4.83, 2.97, 36.18], [2.17, 3.84, 35.57], [0.74, 5.8, 35.59], [3.37, 6.44, 34.8], [0.94, 1.26, 34.76], [4.6, 3.86, 33.99], [3.18, 1.9, 33.97], [2.4, 4.73, 33.38], [4.83, 6.39, 32.93], [2.17, 0.42, 32.33], [0.74, 2.38, 32.35], [3.33, 3.03, 31.54], [0.92, 4.7, 31.52], [4.62, 0.48, 30.81], [3.13, 5.36, 30.69], [2.28, 1.29, 30.16], [4.72, 3.06, 29.64], [2.02, 3.84, 29.05], [0.69, 5.9, 29.02], [3.27, 6.42, 28.47], [0.79, 1.34, 28.3], [4.33, 3.88, 27.35], [3.13, 1.89, 27.79], [2.26, 4.95, 27.0], [4.71, 9.85, 49.0], [2.22, 10.51, 48.47], [0.85, 12.56, 48.27], [3.29, 6.28, 47.75], [0.79, 8.07, 47.64], [4.62, 10.75, 46.88], [3.15, 8.63, 47.15], [2.38, 11.45, 46.32], [4.78, 6.43, 45.9], [2.18, 7.26, 45.3], [0.72, 9.17, 45.32], [3.37, 9.84, 44.51], [0.93, 11.53, 44.46], [4.6, 7.28, 43.72], [3.18, 12.16, 43.69], [2.4, 8.15, 43.11], [4.83, 9.81, 42.66], [2.17, 10.68, 42.05], [0.74, 12.64, 42.07], [3.37, 13.28, 41.29], [0.94, 8.1, 41.24], [4.6, 10.7, 40.47], [3.18, 8.74, 40.45], [2.4, 11.57, 39.87], [4.83, 13.23, 39.42], [2.17, 7.26, 38.81], [0.74, 9.22, 38.83], [3.37, 9.86, 38.04], [0.94, 11.52, 38.0], [4.6, 7.28, 37.23], [3.18, 12.16, 37.21], [2.4, 8.15, 36.63], [4.83, 9.81, 36.18], [2.17, 10.68, 35.57], [0.74, 12.64, 35.59], [3.37, 13.28, 34.8], [0.94, 8.1, 34.76], [4.6, 10.7, 33.99], [3.18, 8.74, 33.97], [2.4, 11.57, 33.38], [4.83, 13.23, 32.93], [2.17, 7.26, 32.33], [0.74, 9.22, 32.35], [3.39, 9.86, 31.57], [0.93, 11.54, 31.5], [4.63, 7.31, 30.79], [3.16, 12.2, 30.75], [2.35, 8.11, 30.16], [4.86, 9.92, 29.66], [2.28, 10.53, 29.11], [0.69, 12.69, 29.02], [3.2, 13.28, 28.55], [0.9, 8.21, 28.28], [4.85, 10.81, 27.37], [3.38, 8.74, 27.84], [2.16, 11.73, 27.16]], "relaxed_positions_A": [[3.54, 5.48, 7.0], [3.81, 0.56, 8.97], [1.81, 3.47, 7.79], [4.76, 1.62, 8.26], [2.73, 4.82, 8.11], [2.3, 0.99, 8.81], [1.65, 5.86, 8.9], [1.31, 2.27, 8.68], [3.58, 4.31, 9.47], [1.1, 2.71, 10.24], [3.59, 4.7, 11.0], [4.15, 0.84, 10.91], [4.59, 5.97, 11.28], [0.17, 2.24, 11.43], [2.18, 5.14, 11.63], [4.02, 3.39, 11.86], [1.16, 6.33, 11.85], [1.11, 1.92, 12.69], [1.11, 6.65, 13.43], [1.13, 2.18, 14.28], [4.11, 5.11, 14.43], [2.09, 3.44, 14.6], [0.17, 6.4, 14.72], [4.53, 2.52, 14.83], [1.67, 0.85, 15.01], [3.57, 3.78, 15.16], [1.11, 6.16, 16.01], [3.54, 4.04, 16.75], [1.13, 6.42, 17.61], [1.67, 2.51, 17.75], [4.53, 0.84, 17.93], [2.61, 3.8, 18.04], [4.53, 6.76, 18.16], [1.67, 5.08, 18.33], [1.13, 1.18, 18.48], [3.54, 3.55, 19.33], [1.11, 1.44, 20.07], [3.55, 3.83, 20.93], [1.63, 6.76, 20.99], [4.5, 5.1, 21.24], [0.2, 1.23, 21.39], [2.07, 4.18, 21.47], [4.1, 2.49, 21.64], [1.11, 5.44, 21.77], [1.2, 1.08, 22.65], [1.08, 5.76, 23.36], [1.23, 1.22, 24.28], [4.14, 4.09, 24.26], [2.22, 2.4, 24.77], [0.13, 5.42, 24.62], [4.63, 1.54, 24.81], [4.01, 6.66, 24.95], [3.72, 2.84, 25.26], [1.05, 5.03, 25.92], [1.11, 12.32, 7.0], [1.37, 7.4, 8.97], [4.25, 10.31, 7.79], [2.32, 8.46, 8.26], [0.29, 11.66, 8.11], [4.74, 7.83, 8.81], [4.08, 12.7, 8.9], [3.75, 9.11, 8.68], [1.14, 11.15, 9.47], [3.54, 9.55, 10.24], [1.16, 11.54, 11.0], [1.71, 7.68, 10.91], [2.15, 12.81, 11.28], [2.61, 9.08, 11.43], [4.62, 11.98, 11.63], [1.58, 10.23, 11.86], [3.6, 13.17, 11.85], [3.54, 8.76, 12.69], [3.54, 13.49, 13.43], [3.57, 9.02, 14.28], [1.67, 11.96, 14.43], [4.53, 10.28, 14.6], [2.61, 13.24, 14.72], [2.09, 9.36, 14.83], [4.11, 7.69, 15.01], [1.13, 10.62, 15.16], [3.54, 13.0, 16.01], [1.11, 10.88, 16.75], [3.57, 13.26, 17.61], [4.11, 9.35, 17.75], [2.09, 7.68, 17.93], [0.17, 10.64, 18.04], [2.09, 13.6, 18.16], [4.11, 11.92, 18.33], [3.57, 8.02, 18.48], [1.11, 10.39, 19.33], [3.54, 8.28, 20.07], [1.12, 10.68, 20.92], [4.15, 13.61, 21.12], [2.07, 11.96, 21.21], [2.56, 8.04, 21.35], [4.49, 10.99, 21.38], [1.65, 9.34, 21.62], [3.57, 12.25, 21.75], [3.33, 7.75, 22.72], [3.56, 12.39, 23.35], [3.41, 8.04, 24.32], [1.45, 10.91, 24.19], [4.45, 9.24, 24.5], [2.48, 12.1, 24.5], [2.02, 8.48, 25.06], [1.7, 13.47, 24.85], [0.92, 9.74, 25.27], [3.24, 11.61, 25.86], [4.73, 2.98, 49.06], [2.24, 3.64, 48.52], [0.87, 5.7, 48.33], [3.3, 13.1, 47.8], [0.8, 1.21, 47.7], [4.63, 3.88, 46.93], [3.16, 1.77, 47.2], [2.39, 4.58, 46.38], [4.79, 13.24, 45.96], [2.2, 0.39, 45.35], [0.73, 2.3, 45.38], [3.38, 2.98, 44.57], [0.95, 4.66, 44.51], [4.62, 0.41, 43.77], [3.19, 5.29, 43.75], [2.41, 1.28, 43.16], [4.85, 2.94, 42.71], [2.18, 3.81, 42.11], [0.76, 5.77, 42.13], [3.39, 6.41, 41.34], [0.95, 1.23, 41.3], [4.62, 3.83, 40.53], [3.19, 1.87, 40.5], [2.41, 4.7, 39.92], [4.85, 6.36, 39.47], [2.18, 0.39, 38.87], [0.76, 2.35, 38.89], [3.39, 2.99, 38.1], [0.95, 4.65, 38.05], [4.62, 0.41, 37.29], [3.19, 5.29, 37.26], [2.41, 1.28, 36.68], [4.85, 2.94, 36.23], [2.18, 3.81, 35.62], [0.76, 5.77, 35.65], [3.39, 6.41, 34.86], [0.95, 1.23, 34.81], [4.62, 3.83, 34.05], [3.19, 1.87, 34.02], [2.41, 4.7, 33.44], [4.85, 6.36, 32.99], [2.18, 0.39, 32.38], [0.76, 2.35, 32.4], [3.36, 2.99, 31.58], [0.94, 4.66, 31.58], [4.63, 0.43, 30.86], [3.15, 5.31, 30.74], [2.34, 1.25, 30.2], [4.76, 2.98, 29.7], [2.02, 3.85, 29.08], [0.68, 5.86, 29.06], [3.29, 6.42, 28.5], [0.86, 1.32, 28.34], [4.33, 3.82, 27.39], [3.2, 1.81, 27.8], [2.3, 4.94, 27.03], [4.73, 9.82, 49.06], [2.24, 10.48, 48.52], [0.87, 12.54, 48.33], [3.3, 6.26, 47.8], [0.8, 8.05, 47.7], [4.63, 10.72, 46.93], [3.16, 8.61, 47.2], [2.39, 11.42, 46.38], [4.79, 6.4, 45.96], [2.2, 7.24, 45.35], [0.73, 9.14, 45.38], [3.38, 9.82, 44.57], [0.95, 11.5, 44.51], [4.62, 7.25, 43.77], [3.19, 12.14, 43.75], [2.41, 8.12, 43.16], [4.85, 9.78, 42.71], [2.18, 10.65, 42.11], [0.76, 12.61, 42.13], [3.39, 13.25, 41.34], [0.95, 8.07, 41.3], [4.62, 10.67, 40.53], [3.19, 8.72, 40.5], [2.41, 11.54, 39.92], [4.85, 13.2, 39.47], [2.18, 7.23, 38.87], [0.76, 9.19, 38.89], [3.39, 9.83, 38.1], [0.95, 11.5, 38.05], [4.62, 7.25, 37.29], [3.19, 12.14, 37.26], [2.41, 8.12, 36.68], [4.85, 9.78, 36.23], [2.18, 10.65, 35.62], [0.76, 12.61, 35.65], [3.39, 13.25, 34.86], [0.95, 8.07, 34.81], [4.62, 10.67, 34.05], [3.19, 8.72, 34.02], [2.41, 11.54, 33.44], [4.85, 13.2, 32.99], [2.18, 7.23, 32.38], [0.76, 9.19, 32.4], [3.42, 9.82, 31.61], [0.95, 11.5, 31.55], [4.62, 7.26, 30.84], [3.18, 12.15, 30.78], [2.37, 8.08, 30.21], [4.87, 9.88, 29.71], [2.3, 10.54, 29.14], [0.74, 12.69, 29.09], [3.27, 13.26, 28.56], [0.91, 8.18, 28.35], [4.88, 10.8, 27.41], [3.39, 8.7, 27.87], [2.19, 11.74, 27.18]], "largest_force_eV_per_A": 0.056}, "notes_on_the_results": {"warnings": ["The slab of SiO₂ carries a field, by which its levels are put 0.95 eV higher at the interface than in its middle. The values are less sure for that.", "Alone, the slab of SiO₂ has states deep in its gap, as a face that isn't fully reconstructed does. Its bare levels, the dipole and the work may therefore be far from a real surface's, and so may the line-up where the crystals hardly bond.", "Alone, the slab of RuSi has states deep in its gap, as a face that isn't fully reconstructed does. Its bare levels, the dipole and the work may therefore be far from a real surface's, and so may the line-up where the crystals hardly bond.", "The joined cell has next to no gap in r²SCAN, so the offsets depend on how the states there are filled.", "Alone, the slab of SiO₂ has rearranged, moving an atom of O by 1.9 Å. Its bare levels are that slab's, and the work is measured against it."]}, "run_times": ["structure search with the learned potential PET-MAD and D3 (220 atoms): 573 s on 16 vCPUs (AMD EPYC).", "r²SCAN+rVV10 potentials and edges of a bulk crystal in our DFT code, 2 runs (8 to 9 atoms): 6 to 8 s each on 16 vCPUs (AMD EPYC).", "HSE06 band edges of a bulk crystal in our DFT code, 2 runs (8 to 9 atoms): 9 to 16 s each on 16 vCPUs (AMD EPYC).", "r²SCAN+rVV10 relaxation of a slab in our DFT code, 3 runs (108 to 220 atoms): 150 to 700 s each on 16 vCPUs (AMD EPYC).", "r²SCAN+rVV10 single point of a slab in our DFT code, 3 runs (108 to 220 atoms): 46 to 241 s each on 16 vCPUs (AMD EPYC)."]}